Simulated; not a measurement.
{"formula": "Tl3(B12H12)Cl", "space_group": "R-3m", "property": "orbital make-up of the electronic states", "method": {"name": "r²SCAN, with Löwdin's projections of the states", "program": "our DFT code", "known_error": "In our tests on 61 crystals, our DFT code and VASP agreed within 0.05 eV on a centre and 1 point on a share nine times in ten, but another choice of orbitals often changes a share by 10 to 60% of itself, and typically moves a centre by 0.1 eV, or by 0.3 for an early metal's d and 0.7 for a metal's p."}, "notes": ["Our DFT code projects the states on free atoms' orbitals, made orthogonal by Löwdin's method, and our own script averages over energy, so counts and shares are approximate.", "A shell's centre is the mean energy of the middle 80% of its filled states, over all its element's atoms, and its marks are the means around their 10% and 90% points. Its count includes its share of the bonds, so a formally empty shell has one too.", "The shares of the highest filled and the lowest empty state are means over any states that are degenerate with them. Those within 0.3 eV can differ, since a flatter band nearby can outweigh that state.", "The rest of the states lies in shells that aren't named, such as most elements' outer s, or in no orbital, as between the atoms.", "These states are calculated without spin–orbit coupling, which would split Tl 6p.", "The remaining notes are on the crystal's structure and ground state.", "Without spin–orbit coupling, the gap in r²SCAN of a halide of Tl or Pb is typically about 10% too narrow.", "With spin–orbit coupling a gap in r²SCAN is usually too narrow, so it needn't be nearer the real one than the gap without."], "structure": {"cell": {"a": 9.954, "c": 11.128}, "sites": [["Tl", "9d", 0.5, 0, 0.5], ["B", "18h", 0.0592, 0.9408, 0.3797], ["B", "18h", 0.0961, 0.9039, 0.5286], ["H", "18h", 0.1009, 0.8991, 0.294], ["H", "18h", 0.1642, 0.8358, 0.5511], ["Cl", "3a", 0, 0, 0]], "relaxed_in": "r²SCAN", "starting_structure": "a guess, made by putting other elements into another crystal's structure, and relaxing or resizing it with learned potentials"}, "values": {"filled_shells": {"Tl 6s": {"electrons_per_atom": 2.0, "centre_eV": -2.74, "lower_mark_eV": -4.5, "upper_mark_eV": -0.6}, "Tl 6p": {"electrons_per_atom": 0.4, "centre_eV": null, "lower_mark_eV": null, "upper_mark_eV": -0.6}, "B 2p": {"electrons_per_atom": 2.4, "centre_eV": null, "lower_mark_eV": null, "upper_mark_eV": -0.6}, "H 1s": {"electrons_per_atom": 0.9, "centre_eV": -3.12, "lower_mark_eV": -6.5, "upper_mark_eV": -0.7}, "Cl 3p": {"electrons_per_atom": 5.5, "centre_eV": -0.52, "lower_mark_eV": -1.7, "upper_mark_eV": -0.1}}, "shares_within_0.3_eV_of_the_valence_band_top_percent": {"Cl 3p": 69, "Tl 6s": 14, "B 2p": 12, "H 1s": 2, "Tl 6p": 2, "the rest": 1}, "shares_within_0.3_eV_of_the_conduction_band_bottom_percent": {"Tl 6p": 79, "B 2p": 10, "H 1s": 1, "Cl 3p": 1, "the rest": 9}, "shares_of_the_highest_filled_state_percent": {"Cl 3p": 64, "Tl 6s": 19, "B 2p": 15, "the rest": 1}, "shares_of_the_lowest_empty_state_percent": {"Tl 6p": 81, "B 2p": 3, "the rest": 15}}, "ground_state": {"method": "r²SCAN", "program": "our DFT code", "energy_above_hull_meV_per_atom": 2, "magnetic_order": "none"}, "notes_on_the_results": {"notes": ["Part of Tl 6p lies far down, among the s bands, which pull its lower mark down to −10.7 eV, and can pull its centre too, which comes out at −3.21 eV, so neither is given as a value.", "Part of B 2p lies far down, among the s bands, which pull its lower mark down to −8.4 eV, and can pull its centre too, which comes out at −2.91 eV, so neither is given as a value.", "Energies are from the valence-band top, and states are counted down to −12 eV, or −17 for Tl 6s, Tl 6p, B 2p and Cl 3p. A shell may have gaps between its marks, so its centre is a mean and needn't be a level. Weight in a distant band can pull a mark far out, and the centre too."]}, "run_times": {"this_property": ["Our DFT code, r²SCAN single point with density of states (28 atoms, 4×4×4 k-mesh, 8×8×8 k-mesh for the density of states): 18 s on 16 vCPUs (Intel Xeon)."]}}